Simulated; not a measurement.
{"series": "Adsorption of the chlorosilanes on GaAs(110), with one OH on each top Ga and one H on each top As", "what_changes": "the number of Cl", "about": "These values are gathered from the members' own records, and the series may have further members that aren't given here. A pair of members is compared in the methods that have both. The methods disagree on it if two put it in opposite orders, each by more than any stated margin, and it's otherwise too close to tell if one is within that margin. Signs are counted likewise. A percentage is null where the mean size is within the margin. Agreement between methods doesn't show that they're right.", "quantities": [{"quantity": "adsorption energy, in eV", "methods_and_checks": ["Plane-wave PAW DFT, with one adsorbate in a periodic slab's cell. A learned potential proposed the poses, r²SCAN+rVV10 relaxed the best, and the other functionals took its lowest structure, which they relaxed again on metals and left as it was elsewhere, so another form may be lower in them. Each value is for the lowest structure found in which the adsorbate stays whole, counted from the clean slab and the free adsorbate, and is negative for binding. A member that reacted in every start, or in effect in its lowest structure, is missing. Reactions weren't searched for and no barrier was calculated, so a member with no remark on a lower product may be only metastable too. Members can also differ in their cell, as each one's coverage shows, and unlike surfaces in their slab's thickness and in how fully they're ended."], "members": [{"member": "SiH4", "note": "0.7 per nm²; no bond to the surface; counted from a metastable form of the clean slab; its class is unchecked against measurements", "r²SCAN+rVV10": -0.24, "rev-vdW-DF2": -0.21, "RPBE-D3": -0.22, "HSE06-D3": -0.28, "ωB97M-V": -0.27}, {"member": "SiH2Cl2", "note": "0.7 per nm²; Si bonded to the surface's O at 1.88 Å, hydrogen-bonded; counted from a metastable form of the clean slab; the search also met a lower product of a reaction, at -1.71 eV in r²SCAN+rVV10; its class is unchecked against measurements", "r²SCAN+rVV10": -0.69, "rev-vdW-DF2": -0.58, "RPBE-D3": -0.48, "HSE06-D3": -0.81, "ωB97M-V": -0.72}, {"member": "SiCl4", "note": "0.7 per nm²; Si bonded to the surface's O at 1.73 Å; counted from a metastable form of the clean slab; the search also met a lower product of a reaction, at -1.88 eV in r²SCAN+rVV10; its class is unchecked against measurements", "r²SCAN+rVV10": -0.57, "rev-vdW-DF2": -0.47, "RPBE-D3": -0.34, "HSE06-D3": -0.71, "ωB97M-V": -0.65}], "agreement": {"margin": 0.05, "all methods": {"on_each_member's_sign": {"agree": 3, "disagree": 0}, "on_each_pair's_order": {"agree": 3, "disagree": 0}}, "rev-vdW-DF2 against r²SCAN+rVV10": {"on_each_member's_sign": {"agree": 3, "disagree": 0}, "on_each_pair's_order": {"agree": 3, "disagree": 0}, "mean_difference": 0.08, "mean_absolute_difference_as_percent_of_the_mean_size": 16.0, "mean_absolute_difference_in_changes_between_members_as_percent_of_their_mean_size": 17.8}, "RPBE-D3 against r²SCAN+rVV10": {"on_each_member's_sign": {"agree": 3, "disagree": 0}, "on_each_pair's_order": {"agree": 3, "disagree": 0}, "mean_difference": 0.153, "mean_absolute_difference_as_percent_of_the_mean_size": 30.7, "mean_absolute_difference_in_changes_between_members_as_percent_of_their_mean_size": 46.7}, "HSE06-D3 against r²SCAN+rVV10": {"on_each_member's_sign": {"agree": 3, "disagree": 0}, "on_each_pair's_order": {"agree": 3, "disagree": 0}, "mean_difference": -0.1, "mean_absolute_difference_as_percent_of_the_mean_size": 20.0, "mean_absolute_difference_in_changes_between_members_as_percent_of_their_mean_size": 22.2}, "ωB97M-V against r²SCAN+rVV10": {"on_each_member's_sign": {"agree": 3, "disagree": 0}, "on_each_pair's_order": {"agree": 3, "disagree": 0}, "mean_difference": -0.0467, "mean_absolute_difference_as_percent_of_the_mean_size": 9.3, "mean_absolute_difference_in_changes_between_members_as_percent_of_their_mean_size": 11.1}}}]}